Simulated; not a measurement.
{"subject": "Segregation of S to the Σ9 (221)[1-10] symmetric tilt boundary of Cu (fcc)", "series": ["Guests at the Σ9 (221)[1-10] symmetric tilt boundary of Cu (fcc), in which the guest changes", "S at the grain boundaries of Cu (fcc), in which the boundary changes", "S at the Σ9 (221)[1-10] symmetric tilt boundary of fcc metals, in which the host changes"], "method": "Plane-wave PAW r²SCAN, at a cutoff of 450 eV, with no spin–orbit coupling, zero-point energy or entropy. The periodic cell has 160 sites and one guest for every 0.77 nm² of the boundary, 9.1 Å from its images. Its size is fixed, and its second boundary, whose atoms are held, is 12.2 Å away. The learned potential PET-MAD proposed forms at the boundary from 56 starts. r²SCAN relaxed 7 of those forms, mostly the likeliest to be lowest. The perfect crystal, in a cell of 108 sites, was searched likewise. The starts had the guest both on sites and in holes, and an atom that it replaces goes to the perfect crystal. A guest beside a vacancy wasn't tried, and a large one may lie lower there. Relaxations ran to 0.015 eV/Å, looser than the program's default, on 5 k-points with a Gaussian smearing of 0.25 eV. Each energy is a single point on 31 k-points, at a smearing of 0.15 eV, with a search for lower electronic states, extrapolated to no smearing. In those the program solves a few k-points and interpolates to the rest, which isn't its default, and the search's trials take a coarser mesh. The other cells' meshes are about as dense. The other methods are such single points on r²SCAN's lowest structures, scaled to their own volume of Cu: PBEsol (360 eV, lengths × 0.9964) and RPBE (360 eV, lengths × 1.0269). Neighbours are an element's atoms up to 1.25 times as far as its nearest. A segregation energy is a form's energy less that of the guest's lowest form in the perfect crystal, so a negative one means that the boundary binds it. Whether the guest would dissolve or precipitate isn't tested.", "known_errors": "In our tests on 14 cases in metals, twice the area moved the lowest segregation energy by 0.04 eV on average (6% of the mean size, and at most 0.20 eV), and the change in the work of separation by 0.05 eV on average (5% of the mean size, and at most 0.39 eV). Harder searches on other potentials found a form over 0.05 eV lower, in the bulk or at the boundary, in none of 40 random cases, and on the faces in 1 of 40.", "lab_check": "This sort missed its lab check, of segregation energies in metals. Differences between guests' enthalpies in one metal were off by 0.43 eV, or 139% of their measured size. The median of three of our higher-energy boundaries stood for a polycrystal. Ours is the lowest site's energy at 0 K, while a measurement is made hot, and averages over many sites.", "clean_boundary": {"method": "r²SCAN", "crystal": "fcc", "sigma": 9, "disorientation_deg": 38.94, "energy_J_m2": 0.876, "excess_volume_A": 0.25, "work_of_separation_J_m2": 2.66, "roomiest_hole_radius_A": 1.96, "roomiest_hole_radius_in_the_bulk_A": 1.79, "repeat_in_coincidence_cells": 1, "found_by": "A search of 1,177 trials on interatomic potentials, ranked by the learned PET-MAD, varied the grains' slide, the boundary's number of atoms and its repeat, at the crystal's composition. r²SCAN relaxed the lowest candidates, and this is the lowest of those that ended soundly, or the simplest that ties with it."}, "in_the_perfect_crystal": [{"form": "in place of Cu", "r²SCAN": {"site_without_the_guest": {"neighbours": "12 Cu at a mean 2.53 Å", "Voronoi_volume_A3": 11.4}, "guest_to_neighbours_A": {"Cu": [2.55, 2.55, 2.55, 2.56, 2.56, 2.56, 2.56, 2.56, 2.57, 2.57, 2.57, 2.57]}, "guest_Voronoi_volume_A3": 11.9, "largest_move_of_the_host_A": 0.04, "guest_Bader_charge_e": -0.75}}, {"form": "interstitial", "r²SCAN": {"nearest_site_of_the_clean_cell_A": 1.5, "guest_to_neighbours_A": {"Cu": [2.08, 2.12, 2.13, 2.14, 2.16, 2.23]}, "guest_Voronoi_volume_A3": 9.6, "largest_move_of_the_host_A": 0.58, "guest_Bader_charge_e": -0.8, "above_the_lowest_eV": 1.96}}], "at_the_boundary": [{"form": "in place of Cu, 0.5 Å from the plane", "such_places_per_nm2": 10.43, "r²SCAN": {"site_without_the_guest": {"neighbours": "10 Cu at a mean 2.47 Å", "Voronoi_volume_A3": 11.7}, "guest_to_neighbours_A": {"Cu": [2.34, 2.39, 2.41, 2.47, 2.48, 2.49, 2.55, 2.56, 2.56, 2.62]}, "guest_Voronoi_volume_A3": 11.9, "largest_move_of_the_host_A": 0.1, "guest_Bader_charge_e": -0.8, "segregation_energy_eV": -0.75}}, {"form": "in place of Cu, 1.1 Å from the plane (the roomiest site)", "such_places_per_nm2": 10.43, "r²SCAN": {"site_without_the_guest": {"neighbours": "10 Cu at a mean 2.50 Å", "Voronoi_volume_A3": 12.4}, "guest_to_neighbours_A": {"Cu": [2.33, 2.38, 2.45, 2.46, 2.46, 2.46, 2.56, 2.58, 2.64, 2.64]}, "guest_Voronoi_volume_A3": 12.2, "largest_move_of_the_host_A": 0.14, "guest_Bader_charge_e": -0.75, "segregation_energy_eV": -0.57}}, {"form": "interstitial, 0.5 Å from the plane", "such_places_per_nm2": 10.43, "r²SCAN": {"nearest_site_of_the_clean_cell_A": 1.84, "guest_to_neighbours_A": {"Cu": [2.16, 2.22, 2.22, 2.28, 2.34, 2.35, 2.35, 2.35]}, "guest_Voronoi_volume_A3": 10.2, "largest_move_of_the_host_A": 0.32, "guest_Bader_charge_e": -0.82, "segregation_energy_eV": -0.42}}, {"form": "in place of Cu, 2.2 Å from the plane", "such_places_per_nm2": 10.43, "r²SCAN": {"site_without_the_guest": {"neighbours": "11 Cu at a mean 2.52 Å", "Voronoi_volume_A3": 12.0}, "guest_to_neighbours_A": {"Cu": [2.39, 2.4, 2.49, 2.5, 2.53, 2.53, 2.56, 2.57, 2.67, 2.74, 2.75]}, "guest_Voronoi_volume_A3": 12.4, "largest_move_of_the_host_A": 0.06, "guest_Bader_charge_e": -0.76, "segregation_energy_eV": -0.38}}, {"form": "in place of Cu, 1.6 Å from the plane", "such_places_per_nm2": 10.43, "r²SCAN": {"site_without_the_guest": {"neighbours": "12 Cu at a mean 2.58 Å", "Voronoi_volume_A3": 12.1}, "guest_to_neighbours_A": {"Cu": [2.38, 2.38, 2.49, 2.5, 2.57, 2.59, 2.62, 2.63, 2.63, 2.65, 2.79]}, "guest_Voronoi_volume_A3": 12.6, "largest_move_of_the_host_A": 0.12, "guest_Bader_charge_e": -0.76, "segregation_energy_eV": -0.33}}, {"form": "in place of Cu, 3.4 Å from the plane", "such_places_per_nm2": 10.43, "r²SCAN": {"site_without_the_guest": {"neighbours": "12 Cu at a mean 2.54 Å", "Voronoi_volume_A3": 11.5}, "guest_to_neighbours_A": {"Cu": [2.4, 2.41, 2.42, 2.55, 2.55, 2.55, 2.55, 2.57, 2.57, 2.65, 2.89, 2.89]}, "guest_Voronoi_volume_A3": 12.0, "largest_move_of_the_host_A": 0.16, "guest_Bader_charge_e": -0.75, "segregation_energy_eV": 0.0}}, {"form": "in place of Cu, 2.9 Å from the plane (the tightest site)", "such_places_per_nm2": 10.43, "r²SCAN": {"site_without_the_guest": {"neighbours": "12 Cu at a mean 2.52 Å", "Voronoi_volume_A3": 11.3}, "guest_to_neighbours_A": {"Cu": [2.41, 2.54, 2.54, 2.55, 2.56, 2.56, 2.56, 2.58, 2.58, 2.58, 2.61, 2.62]}, "guest_Voronoi_volume_A3": 11.8, "largest_move_of_the_host_A": 0.11, "guest_Bader_charge_e": -0.74, "segregation_energy_eV": 0.08}}], "lowest_form": {"segregation_energy_eV": {"r²SCAN": -0.75, "PBEsol": -0.69, "RPBE": -0.6}, "agreement": "The methods agree on the sign. In r²SCAN, PBEsol and RPBE the boundary binds the guest. They span 0.15 eV, or 20% of the largest."}, "cohesion": {"method": "The cell is parted at the weakest cut that was found for the clean boundary (others may be as weak) by 13 Å of vacuum, with a dipole correction, and relaxed. The change in the work of separation is the guest's energy on the faces less that in its lowest form at the boundary (Rice and Wang's measure), so a positive one strengthens it and a negative one embrittles it. This is ideal brittle parting, with no plasticity, and it matters only as far as the guest gathers there. r²SCAN relaxed 3 of the potential's forms on the faces.", "lab_check": "This sort passed its lab check, of the sign of a guest's effect on cohesion in metals. Most of those measurements are loose, and the size of the change is unchecked.", "with_the_guest_in_its_lowest_form_on_or_just_under_either_face": {"form": "added, 0.5 Å beyond the outermost plane of a face", "r²SCAN": {"guest_to_neighbours_A": {"Cu": [2.32, 2.32, 2.35, 2.42, 2.42]}, "largest_move_of_the_host_A": 0.15, "guest_Bader_charge_e": -0.75, "change_in_work_function_eV": 0.15, "segregation_energy_eV": -2.5}, "change_in_work_of_separation_eV_per_guest": {"r²SCAN": -1.76, "PBEsol": -1.61, "RPBE": -1.55}, "at_this_coverage": {"r²SCAN": {"J_m2": -0.37, "percent_of_the_clean_work": -13.8}}, "agreement": "The methods agree on the sign. In r²SCAN, PBEsol and RPBE it lowers the work of separation of the boundary. They span 0.21 eV, or 12% of the largest."}, "with_the_guest_left_where_that_cut_finds_it": {"form": "in place of Cu, in the outermost plane of a face", "r²SCAN": {"site_without_the_guest": {"neighbours": "7 Cu at a mean 2.48 Å"}, "guest_to_neighbours_A": {"Cu": [2.37, 2.37, 2.45, 2.52, 2.53, 2.63, 2.64]}, "largest_move_of_the_host_A": 0.05, "guest_Bader_charge_e": -0.78, "change_in_work_function_eV": -0.01, "segregation_energy_eV": -2.21}, "change_in_work_of_separation_eV_per_guest": {"r²SCAN": -1.47, "PBEsol": -1.35, "RPBE": -1.25}, "at_this_coverage": {"r²SCAN": {"J_m2": -0.31, "percent_of_the_clean_work": -11.5}}, "agreement": "The methods agree on the sign. In r²SCAN, PBEsol and RPBE it lowers the work of this parting, which isn't the easiest. They span 0.22 eV, or 15% of the largest."}}, "structure": {"about": "The lowest form at the boundary, relaxed in r²SCAN, in Å, from the guest outwards. The boundary is normal to z.", "cell": [[5.057, 7.585, 0.0], [-5.057, 7.585, 0.0], [0.0, 0.0, 24.346]], "atoms": "S 0.00 0.00 0.00; Cu 0.01 1.80 1.50; Cu -1.26 -1.96 -0.55; Cu 1.31 -1.94 -0.55; Cu -1.28 -0.35 2.09; Cu 1.30 -0.35 2.08; Cu 0.02 -0.71 -2.39; Cu -1.25 1.42 -1.71; Cu -2.56 0.11 -0.04; Cu 1.29 1.41 -1.70; Cu 2.62 0.11 -0.04; Cu -2.54 1.84 1.58; Cu 2.56 1.84 1.58; Cu -2.53 -0.71 -2.38; Cu 2.57 -0.71 -2.38; Cu 0.01 -2.42 2.75; Cu 0.02 3.50 -1.08; Cu 0.01 0.93 3.88; Cu -1.25 -3.71 1.05; Cu 1.27 -3.71 1.04; Cu -1.25 3.86 1.04; Cu 1.27 3.87 1.04; Cu -1.25 -2.84 -2.89; Cu 0.02 -4.11 -1.07; Cu 1.28 -2.84 -2.89; Cu -3.79 -0.35 2.07; Cu -1.25 0.56 -4.12; Cu 1.28 0.56 -4.12; Cu 3.82 -0.35 2.07; Cu 0.02 2.64 -3.49; Cu -3.77 1.42 -1.73; Cu -2.52 -2.41 2.72; Cu -2.52 3.48 -1.06; Cu 3.82 1.41 -1.73; Cu 2.54 -2.41 2.72; Cu 2.56 3.47 -1.06; Cu -1.25 3.05 3.35; Cu 1.27 3.05 3.35; Cu -2.52 0.93 3.90; Cu 2.54 0.93 3.89; Cu -1.26 -1.16 4.49; Cu 1.27 -1.16 4.49; Cu 0.01 -1.57 -4.70; Cu -2.51 2.65 -3.49; Cu 2.54 2.65 -3.49; Cu -2.51 -1.57 -4.70; Cu 2.54 -1.57 -4.70; Cu -3.78 0.56 -4.13; Cu 3.81 0.56 -4.13; Cu -1.24 4.74 -2.90; Cu 1.28 4.74 -2.90; Cu -1.25 -4.51 3.38; Cu 1.27 -4.51 3.38; Cu -1.23 5.63 -0.55; Cu 1.29 5.63 -0.55; Cu 0.01 5.18 2.72; Cu 0.01 -5.76 1.57; Cu -3.79 -1.16 4.50; Cu 3.81 -1.17 4.50; Cu 0.02 -4.93 -3.50; Cu 0.01 -3.25 5.14; Cu 0.01 1.82 -5.90; Cu -1.26 2.20 5.69; Cu 1.27 2.20 5.69; Cu 0.01 0.10 6.28; Cu -1.25 -3.68 -5.28; Cu 1.28 -3.68 -5.28; Cu -2.53 -3.26 5.12; Cu 2.54 -3.26 5.12; Cu -1.25 -0.29 -6.49; Cu 1.27 -0.29 -6.49; Cu -2.52 1.82 -5.90; Cu 2.54 1.82 -5.90; Cu -1.25 3.90 -5.28; Cu 1.28 3.90 -5.28; Cu 0.01 4.33 5.12; Cu -2.52 0.10 6.28; Cu 2.54 0.10 6.28; Cu 0.02 6.88 -2.36; Cu -1.26 -1.99 6.90; Cu 1.27 -1.99 6.90; Cu 0.01 -2.42 -7.05; Cu 0.03 -7.49 -0.05; Cu -3.78 -0.29 -6.49; Cu 3.80 -0.29 -6.49; Cu 0.02 6.01 -4.70; Cu 0.01 -6.65 3.90; Cu -2.52 -2.42 -7.06; Cu 2.54 -2.42 -7.06; Cu -1.26 -5.38 5.70; Cu 1.27 -5.38 5.70; Cu 0.01 3.49 7.48; Cu 0.01 -5.76 -5.91; Cu -1.26 1.36 8.05; Cu 1.27 1.36 8.05; Cu 0.00 0.98 -8.29; Cu -1.26 3.07 -7.68; Cu 1.27 3.07 -7.69; Cu 0.00 -4.10 7.49; Cu -2.52 3.49 7.48; Cu 2.53 3.49 7.49; Cu 0.00 -0.73 8.68; Cu -2.52 0.98 -8.29; Cu 2.53 0.98 -8.29; Cu 0.01 5.16 -7.06; Cu -1.26 5.60 6.90; Cu 1.27 5.60 6.90; Cu -1.26 -1.15 -8.81; Cu 1.27 -1.15 -8.82; Cu -1.26 -4.51 -7.69; Cu 1.27 -4.51 -7.69; Cu -3.79 1.36 8.06; Cu 3.80 1.36 8.06; Cu -2.53 -0.73 8.69; Cu 2.53 -0.73 8.69; Cu -3.79 -1.16 -8.82; Cu 3.80 -1.16 -8.82; Cu 0.01 -7.49 6.28; Cu -1.26 -2.82 9.29; Cu 1.27 -2.82 9.29; Cu 0.00 -3.27 -9.45; Cu 0.00 2.63 9.81; Cu 2.53 -3.27 -9.46; Cu -2.53 -3.27 -9.46; Cu 0.00 4.31 -9.46; Cu 1.26 2.26 -10.12; Cu -1.27 2.26 -10.12; Cu -2.53 2.63 9.81; Cu 2.53 2.63 9.81; Cu 1.27 4.77 9.29; Cu -1.26 4.77 9.29; Cu 1.26 0.52 10.46; Cu -1.26 0.52 10.46; Cu 0.01 -6.60 -8.29; Cu 0.00 0.09 -10.62; Cu 2.53 0.09 -10.62; Cu -2.53 0.09 -10.62; Cu 0.00 -4.95 9.82; Cu 0.00 6.86 8.69; Cu 3.79 0.52 10.46; Cu -3.79 0.52 10.46; Cu 0.00 -1.53 11.12; Cu 1.26 -1.96 -11.13; Cu -1.27 -1.96 -11.13; Cu 2.53 -1.53 11.12; Cu -2.53 -1.53 11.12; Cu 1.26 -5.33 -10.12; Cu -1.27 -5.33 -10.12; Cu 0.00 1.83 12.13; Cu 1.26 -3.71 11.62; Cu -1.27 -3.71 11.62; Cu 1.26 3.88 11.62; Cu -1.27 3.88 11.62; Cu 2.53 1.83 12.13; Cu -2.53 1.83 12.13; Cu 1.26 5.62 -11.13; Cu -1.27 5.62 -11.13; Cu 0.00 6.05 11.12; Cu 0.00 -7.50 -10.62; Cu 0.00 -5.75 12.13"}, "run_times": ["relaxations with the learned potential PET-MAD, which propose the guest's sites, 3 runs (108 to 160 atoms): 111 to 607 s each on 16 vCPUs (AMD EPYC, Intel Xeon).", "r²SCAN relaxation, 13 runs (108 to 161 atoms): 79 to 321 s each on 8 vCPUs (AMD EPYC).", "r²SCAN single point, with a search for lower electronic states, in the DFT code, 8 runs (108 to 161 atoms): 354 to 895 s each on 16 vCPUs (AMD EPYC).", "r²SCAN single point, with a search for lower electronic states, in the DFT code, 7 runs (108 to 161 atoms): 29 to 94 s each on one H200.", "PBEsol stresses of the perfect crystal, for its lattice, in the DFT code (1 atoms): 4 s on 16 vCPUs (AMD EPYC).", "PBEsol single point, with a search for lower electronic states, in the DFT code, 2 runs (108 atoms): 319 to 324 s each on 8 vCPUs (AMD EPYC).", "RPBE stresses of the perfect crystal, for its lattice, in the DFT code (1 atoms): 5 s on 16 vCPUs (AMD EPYC).", "RPBE single point, with a search for lower electronic states, in the DFT code, 2 runs (108 atoms): 350 to 466 s each on 8 vCPUs (AMD EPYC).", "PBEsol single point, with a search for lower electronic states, in the DFT code (160 atoms): 28 s on one H100.", "PBEsol single point, with a search for lower electronic states, in the DFT code, 4 runs (160 to 161 atoms): 25 to 37 s each on one H200.", "RPBE single point, with a search for lower electronic states, in the DFT code, 5 runs (160 to 161 atoms): 28 to 42 s each on one H200.", "r²SCAN relaxation (160 atoms): 14 s on one H200.", "r²SCAN relaxation, 4 runs (160 to 161 atoms): 185 to 281 s each on 16 vCPUs (AMD EPYC)."]}